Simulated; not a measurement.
{"formula": "FrGdHgS3", "space_group": "Cmcm", "property": "effective masses", "method": {"name": "r²SCAN+rVV10 without spin–orbit coupling or phonons, as the bare bands' conductivity masses, averaged over each edge's carriers at 300 K", "program": "The DFT code and BoltzTraP2 26.3.1", "known_error": "We have no test on magnets, whose masses depend strongly on the functional."}, "notes": ["A carrier's mass is the harmonic mean over directions.", "The distance to the next band is the least at one k-point, among the states within 0.1 eV of the edge.", "Spin–orbit coupling on its heavy atoms can change the masses markedly.", "The moments are held in their order, which a real crystal may have lost at 300 K. Another order, even of nearly the same energy, can halve or double a heavy mass.", "The remaining notes are on the crystal's structure and ground state.", "Nearly all the compounds of Fr from which the hull is built are copies of like elements' compounds, so a missing competing phase is likelier than usual.", "The gap in r²SCAN+rVV10 is typically 20 to 30% too narrow, by our tests.", "r²SCAN+rVV10 can choose the wrong magnetic order, or give one to a crystal that really has none."], "structure": {"cell": {"a": 4.153, "b": 15.654, "c": 10.74}, "sites": [["Fr", "4c", 0, 0.2632, 0.25], ["Gd", "4a", 0, 0, 0], ["Hg", "4c", 0, 0.5531, 0.25], ["S", "4c", 0, 0.9474, 0.25], ["S", "8f", 0, 0.3824, 0.5404]], "relaxed_in": "r²SCAN+rVV10", "starting_structure": "a guess, made by putting other elements into a structure that a learned potential had relaxed, and scaling its cell"}, "values": {"electron_mass_mₑ": 0.35, "electron_masses_by_direction_mₑ": {"along c": 0.28, "along a": 0.32, "along b": 0.49}, "electron_density_of_states_mass_mₑ": 0.34, "effective_density_of_conduction_states_at_300_K_per_cm3": 5e+18, "distance_to_the_next_conduction_band_of_its_spin_eV": 0.53, "hole_mass_mₑ": 1.4, "hole_masses_by_direction_mₑ": {"along a": 0.7, "along c": 1.9, "along b": 4.1}, "hole_density_of_states_mass_mₑ": 2.0, "effective_density_of_valence_states_at_300_K_per_cm3": 6.9e+19, "distance_to_the_next_valence_band_of_its_spin_eV": 0.0}, "ground_state": {"method": "r²SCAN+rVV10", "program": "dft", "energy_above_hull_meV_per_atom": 0, "magnetic_order": "antiferromagnetic"}, "notes_on_the_results": {"notes": ["The magnetic cell is twice as large as the crystal's primitive cell. That folds the bands, so the next band can be the same one, brought from another wavevector."]}, "run_times": {"this_property": ["r²SCAN+rVV10 single point with band energies, 6 runs (24 atoms, 72 k-points, spin-polarised): from 3.1 min (bands at 28 k-points) to 15 min (bands at 175 k-points) on 16 vCPUs (Intel Xeon), summing to 57 min.", "BoltzTraP2, band interpolation and Boltzmann transport (24 atoms, 16 bands, 581 irreducible k-points): 11 s on 4 vCPUs (AMD EPYC).", "Together these used 15 vCPU-hours."]}}